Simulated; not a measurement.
{"material": "Pbcn FeAl₃Si₂(100) on P2₁/c ZrO₂(110)", "family": "metals on semiconductors and insulators", "design": {"substrate": "ZrO2", "film": "FeAl3Si2", "fit": 1}, "method": "One abrupt interface between two stoichiometric slabs in vacuum, at 0 K, with the film strained to the substrate. Indices are on the axes of each space group's standard setting. Each crystal was relaxed beforehand in r²SCAN+rVV10 in VASP. The learned potential PET-MAD ranked its faces and endings, and with D3 chose the arrangement, and but for magnetic metals and some other magnets set the film's thinning and inner displacements and each slab's far face, which DFT holds as they are. r²SCAN+rVV10 in our DFT code (PAW, 480 eV, dipole correction) relaxed up to 6 Å on each side of the interface, and the same atoms of each slab alone, for up to three pairs of endings. The values are those of the pair with the highest work of separation less the cost of its two cuts, which is the potential's less what the bare slabs gain in DFT. Band edges are those of the unstrained bulk crystals in HSE06, plus any spin–orbit shift from r²SCAN in VASP, lined up by the atoms' potentials in each slab's middle, and followed to the interface along any field there.", "check_against_measurements": {"summary": "The barriers were compared with published measurements on 249 pairs, whatever face was measured and with a pair's two barriers related by its measured gap, and were 0.45 eV off for electrons and 0.53 for holes (root mean square), with the largest misses on wide gaps. Their differences between two substrates under one metal beat predicting none, though for electrons only narrowly without the gaps of over 5 eV, but those between two metals on one substrate didn't: they were 0.44 eV off against 0.38, though 70% of those measured at 0.2 eV or more had the right sign. The works were compared with those of 62 pairs, mostly from liquid drops on ceramics or glass and then raised by 28% (the median by which the solid metals' calculated surface energies exceed their liquids' measured surface tensions), and were 0.76 J/m² too high on average, most of all on nitrides, SiC and diamond, and their differences were worse than predicting none (1.04 against 0.54 J/m²). The dipole is unchecked. Where two metals' barriers were calculated to differ by 0.65 eV or more, the measured difference was typically a third of that, so a ranking of metals is the calculation's, and may not hold in real contacts. The 25 electron barriers that were calculated at 0.6 eV or less, with 1.5 eV or more for holes, were 0.5 eV too low on average. About a fifth of the library was added after this comparison: most of its magnets, ordered alloys and semimetals, every crystal of over 24 atoms, and those with Pr, Nd or a noble gas. Eleven electron barriers with those metals, seven of them Cr's, were then 0.77 eV off, or 0.43 without Cr on BN, which was 2.2 eV too low. Three more were stopped unfinished.", "properties": {"electron barrier": {"bar": "missed, with an error in a change of substrate of 0.63 eV, against a bar of 0.40 and 1.31 for predicting no change", "least_change_taken_as_resolved": "0.65 eV"}, "hole barrier": {"bar": "missed, with an error in a change of substrate of 0.80 eV, against a bar of 0.40 and 1.71 for predicting no change", "least_change_taken_as_resolved": "0.8 eV"}}, "failed": {"a barrier's change between two metals on one substrate": "an error of 0.44 eV, against a bar of 0.40 and 0.38 for predicting no change", "work of separation": "an error in a change of 1.04 J/m², against a bar of 0.45 and 0.54 for predicting no change"}}, "known_limit": "Against measurements of liquid metals on crystals with a gap, this method's works of separation did worse than predicting no change. They are those of ideal, clean faces, and can be many times the measured ones, above all on diamond, SiC and nitrides.", "warnings": ["Nothing tests how far the two crystals would react in time, or whether this interface could be grown. Other faces, endings or oxygen contents can give very different values."], "caution": "Some of these results are doubtful; see the notes after them.", "substrate": {"formula": "ZrO2", "space_group": "P2_1/c", "lattice_lengths_A": [5.141, 5.22, 5.318], "face": "(110)", "cells_in_the_ending": 1, "outer_planes_before_relaxing": "ZrO₃, Zr at 0.5 Å, O at 0.8 Å, O at 1.5 Å", "on_the_relaxed_bare_face": "each element's outermost atom lies at a depth of 0.0 Å for O and 0.4 Å for Zr", "hse06_gap_eV": 5.2, "r2scan_rvv10_gap_without_spin_orbit_coupling_eV": 4.13, "spin_orbit_coupling_included": true, "bare_ionisation_energy_eV": 6.92, "bare_electron_affinity_eV": 1.71}, "film": {"formula": "FeAl3Si2", "space_group": "Pbcn", "lattice_lengths_A": [6.012, 6.014, 9.382], "face": "(100)", "cells_in_the_ending": 1, "outer_planes_before_relaxing": "Al₂Si₂, Fe₂Al₂ at 1.0 Å, Al₂Si₂ at 1.9 Å", "on_the_relaxed_bare_face": "each element's outermost atom lies at a depth of 0.0 Å for Al, 0.3 Å for Si and 1.4 Å for Fe", "note": "The lattice lengths are the unstrained crystal's, and the bare levels the strained film's.", "bare_work_function_eV": 4.51}, "fit": "2 cells of FeAl₃Si₂(100) on 3 of ZrO₂(110), with [001] along [1-1-1], in 116.1 Å² and 276 atoms; the film is strained by +4.7% and −1.7% in the plane and −0.4% along its normal", "values": {"electron_barrier_eV": 1.17, "hole_barrier_eV": 4.03, "work_of_separation_J_per_m2": 1.56, "shortest_distance_across_A": 1.78, "interface_dipole_eV": 1.62}, "standard_errors": {}, "definitions": {"electron_barrier_eV": "The substrate's conduction edge less the Fermi level.", "hole_barrier_eV": "The Fermi level less the substrate's valence edge.", "work_of_separation_J_per_m2": "The energy to part the interface into two relaxed slabs, with the film still strained.", "shortest_distance_across_A": "The shortest distance between an atom of the substrate and one of the film.", "interface_dipole_eV": "How far joining raises the film's levels against the substrate's, from where a common vacuum level puts them."}, "search": ["the learned potential PET-MAD, with D3's dispersion, relaxed 32 placings, and has a work of separation of 1.86 J/m² for this one", "ZrO₂ ends, before relaxing and in one cell of its face, in ZrO₃, Zr at 0.5 Å, O at 0.8 Å, O at 1.5 Å", "FeAl₃Si₂ ends, before relaxing and in one cell of its face, in Al₂Si₂, Fe₂Al₂ at 1.0 Å, Al₂Si₂ at 1.9 Å"], "other_endings": [], "bonding": "shortest distance across 1.78 Å (Al–O, the film's atom first); contacts within 1.17 times their covalent radii and 0.7 Å of both atoms' shortest: Al–O 6.0 per nm² at 1.78–1.91 Å, Si–O 0.9 per nm² at 1.84 Å, Si–Zr 3.4 per nm² at 2.66–3.00 Å, Fe–Zr 2.6 per nm² at 3.01–3.48 Å, Al–Zr 0.9 per nm² at 3.26 Å", "structure": {"cell_A": [[-6.149, 7.28, 0.0], [-9.806, -7.28, 0.0], [0.0, 0.0, 43.2]], "symbols": "O O O Zr Zr O O Zr Zr O O O O O O Zr Zr O O Zr Zr O O O O O O Zr Zr O O Zr Zr O O O O O O Zr Zr O O Zr Zr O O O O O O Zr Zr O O Zr Zr O O O O O O Zr Zr O O Zr Zr O O O O O O Zr Zr O O Zr Zr O O O O O O Zr Zr O O Zr Zr O O O O O O Zr Zr O O Zr Zr O O O O O O Zr Zr O O Zr Zr O O O O O O Zr Zr O O Zr Zr O O O O O O Zr Zr O O Zr Zr O O O O O O Zr Zr O O Zr Zr O O O O O O Zr Zr O O Zr Zr O O O O O O Zr Zr O O Zr Zr O O O Si Si Al Al Fe Fe Al Al Al Al Si Si Si Si Al Al Fe Fe Al Al Al Al Si Si Si Si Al Al Fe Fe Al Al Al Al Si Si Si Si Al Al Fe Fe Al Al Al Al Si Si Si Si Al Al Fe Fe Al Al Al Al Si Si Si Si Al Al Fe Fe Al Al Al Al Si Si Si Si Al Al Fe Fe Al Al Al Al Si Si Si Si Al Al Fe Fe Al Al Al Al Si Si", "substrate_atoms": 180, "positions_from_the_learned_potential_A": [[-7.86, 4.17, 7.04], [-4.23, -3.01, 7.1], [-1.4, -0.11, 7.17], [-9.2, 2.59, 7.42], [-2.95, -1.35, 7.54], [-9.33, 0.49, 7.38], [-5.56, 2.27, 8.54], [-6.53, 4.09, 8.67], [-5.7, 0.22, 8.82], [-8.2, 2.71, 9.07], [-4.43, -1.46, 9.13], [-7.94, 5.72, 9.25], [-6.9, 0.65, 10.6], [-9.55, 0.74, 10.68], [-6.54, 3.64, 10.77], [-3.04, -1.03, 10.91], [-8.27, 2.4, 11.11], [-9.2, 4.22, 11.35], [-4.79, -1.31, 12.08], [-5.68, 0.51, 12.39], [-4.79, -3.32, 12.58], [-2.13, -0.69, 12.69], [-9.71, 2.19, 12.8], [-7.05, 2.24, 12.85], [-6.91, 4.42, 14.24], [-9.57, 4.47, 14.3], [-5.68, 0.07, 14.41], [-8.34, 2.69, 14.51], [-2.13, -1.13, 14.7], [-8.34, 0.69, 15.01], [-10.11, 2.43, 15.72], [-4.85, -3.02, 16.03], [-10.11, 0.43, 16.22], [-7.45, 3.06, 16.33], [-3.56, -1.35, 16.44], [-7.05, 5.98, 16.49], [-6.08, 0.88, 17.88], [-8.74, 0.94, 17.94], [-4.85, -3.47, 18.04], [-2.19, -0.84, 18.15], [-7.45, 2.61, 18.34], [-8.34, 4.44, 18.65], [-3.93, -1.1, 19.41], [-10.17, 0.72, 19.65], [-10.11, 4.17, 19.86], [-1.27, -0.5, 19.93], [-8.88, 2.39, 20.12], [-6.23, 2.41, 20.14], [-6.09, 4.59, 21.46], [-8.72, 4.65, 21.68], [-10.16, 0.28, 21.71], [-7.51, 2.9, 21.77], [-1.32, -0.93, 21.89], [-7.51, 0.85, 22.34], [-9.29, 2.6, 23.11], [-3.96, -2.84, 23.56], [-9.16, 0.59, 23.49], [-6.57, 3.21, 23.59], [-2.65, -0.99, 23.78], [-6.26, 6.1, 23.59], [-12.34, -3.11, 7.04], [-5.06, 4.27, 7.1], [-12.04, -0.11, 7.17], [-3.88, 2.59, 7.42], [-13.59, -1.35, 7.54], [-4.01, 0.49, 7.38], [-10.05, -5.01, 8.54], [-11.02, -3.19, 8.67], [-0.38, 0.22, 8.82], [-2.88, 2.71, 9.07], [-5.26, 5.82, 9.13], [-12.43, -1.56, 9.25], [-1.58, 0.65, 10.6], [-4.23, 0.74, 10.68], [-11.03, -3.64, 10.77], [-13.68, -1.03, 10.91], [-2.95, 2.4, 11.11], [-3.88, 4.22, 11.35], [-5.62, 5.97, 12.08], [-10.16, -6.77, 12.39], [-5.62, 3.96, 12.58], [-12.77, -0.69, 12.69], [-4.39, 2.19, 12.8], [-11.54, -5.04, 12.85], [-11.4, -2.86, 14.24], [-4.25, 4.47, 14.3], [-0.36, 0.07, 14.41], [-3.02, 2.69, 14.51], [-12.77, -1.13, 14.7], [-3.02, 0.69, 15.01], [-4.79, 2.43, 15.72], [-5.68, 4.26, 16.03], [-4.79, 0.43, 16.22], [-11.94, -4.22, 16.33], [-14.2, -1.35, 16.44], [-11.54, -1.3, 16.49], [-0.76, 0.88, 17.88], [-3.42, 0.94, 17.94], [-5.68, 3.81, 18.04], [-12.82, -0.84, 18.15], [-11.94, -4.67, 18.34], [-12.82, -2.84, 18.65], [-14.58, -1.1, 19.37], [-4.85, 0.72, 19.63], [-4.78, 4.16, 19.81], [-11.94, -0.45, 20.01], [-3.55, 2.4, 20.04], [-10.7, -4.81, 20.13], [-10.56, -2.63, 21.57], [-13.19, -2.55, 21.57], [-4.87, 0.27, 21.68], [-11.97, -4.36, 21.74], [-11.94, -0.85, 22.03], [-2.22, 0.9, 22.21], [-3.99, 2.62, 22.71], [-4.84, 4.41, 23.18], [-3.91, 0.67, 23.42], [-11.0, -4.2, 23.62], [-13.53, -1.18, 23.74], [-10.7, -0.94, 23.84], [-7.03, -3.11, 7.04], [-9.54, -3.01, 7.1], [-6.72, -0.11, 7.17], [-8.37, -4.69, 7.42], [-8.27, -1.35, 7.54], [-14.65, 0.49, 7.38], [-10.88, 2.27, 8.54], [-5.7, -3.19, 8.67], [-11.02, 0.22, 8.82], [-7.37, -4.57, 9.07], [-9.75, -1.46, 9.13], [-7.11, -1.56, 9.25], [-12.22, 0.65, 10.6], [-14.87, 0.74, 10.68], [-5.71, -3.64, 10.77], [-8.36, -1.03, 10.91], [-7.43, -4.88, 11.11], [-8.37, -3.06, 11.35], [-10.11, -1.31, 12.08], [-11.0, 0.51, 12.39], [-10.11, -3.32, 12.58], [-7.45, -0.69, 12.69], [-8.88, -5.09, 12.8], [-12.37, 2.24, 12.85], [-6.08, -2.86, 14.24], [-8.74, -2.81, 14.3], [-10.99, 0.07, 14.41], [-7.51, -4.58, 14.51], [-7.45, -1.13, 14.7], [-13.65, 0.69, 15.01], [-9.28, -4.85, 15.72], [-10.16, -3.02, 16.03], [-9.28, -6.85, 16.22], [-6.62, -4.22, 16.33], [-8.88, -1.35, 16.44], [-6.22, -1.3, 16.49], [-11.4, 0.88, 17.88], [-14.06, 0.94, 17.94], [-10.16, -3.47, 18.04], [-7.51, -0.84, 18.15], [-6.62, -4.67, 18.34], [-7.5, -2.84, 18.65], [-9.28, -1.1, 19.38], [-9.32, -6.55, 19.62], [-9.27, -3.1, 19.82], [-6.61, -0.5, 20.0], [-8.04, -4.88, 20.1], [-11.54, 2.45, 20.15], [-5.21, -2.63, 21.55], [-7.9, -2.62, 21.56], [-9.38, -6.95, 21.65], [-6.65, -4.34, 21.78], [-6.53, -0.97, 22.0], [-12.84, 0.93, 22.38], [-8.41, -4.62, 23.07], [-9.38, -2.9, 23.24], [-14.66, 0.6, 23.47], [-5.85, -3.79, 23.62], [-8.08, -1.3, 23.71], [-5.24, -0.98, 23.85], [-10.65, -3.1, 36.03], [-11.09, 3.0, 36.16], [-9.22, -5.41, 36.02], [-9.13, 1.14, 35.61], [-6.89, -5.02, 35.1], [-9.82, -1.21, 35.12], [-8.21, -3.06, 35.37], [-11.65, 0.4, 35.54], [-7.4, -0.71, 34.52], [-14.12, 0.15, 34.46], [-5.81, -3.12, 34.19], [-11.95, -1.8, 34.23], [-9.56, -0.01, 33.18], [-8.22, -4.88, 33.2], [-11.6, 1.85, 33.1], [-9.76, -2.63, 33.12], [-12.24, -3.06, 32.25], [-4.42, -3.19, 32.24], [-8.97, 2.34, 32.27], [-5.89, -1.3, 32.31], [-11.21, -0.94, 31.46], [-6.81, -3.65, 31.41], [-13.26, 1.04, 31.26], [-8.43, -1.36, 31.27], [-10.9, -3.18, 30.24], [-10.82, 2.87, 30.25], [-9.28, -5.45, 30.12], [-8.76, 0.86, 30.06], [-6.86, -4.99, 29.27], [-9.8, -1.25, 29.27], [-8.31, -3.08, 29.2], [-11.42, 0.49, 29.29], [-7.28, -0.82, 28.35], [-13.98, 0.05, 28.38], [-5.77, -3.01, 28.31], [-12.01, -1.84, 28.35], [-9.54, -0.06, 27.25], [-8.62, -4.95, 27.53], [-11.43, 2.03, 27.2], [-9.94, -2.78, 27.0], [-12.32, -2.99, 26.43], [-4.28, -3.15, 26.45], [-8.99, 2.2, 26.17], [-5.55, -1.13, 25.7], [-11.25, -0.97, 25.58], [-6.35, -3.7, 25.32], [-13.37, 1.27, 25.86], [-8.0, -1.52, 25.52], [-5.75, 0.54, 36.03], [-6.18, 6.64, 36.16], [-4.31, -1.77, 36.02], [-4.23, 4.78, 35.61], [-1.98, -1.38, 35.1], [-4.91, 2.43, 35.12], [-3.3, 0.58, 35.37], [-6.75, 4.04, 35.54], [-2.5, 2.93, 34.52], [-9.22, 3.79, 34.46], [-0.9, 0.52, 34.19], [-7.05, 1.84, 34.23], [-4.66, 3.63, 33.18], [-3.32, -1.24, 33.2], [-6.7, 5.49, 33.1], [-4.86, 1.01, 33.12], [-7.34, 0.58, 32.25], [-9.33, -6.83, 32.24], [-13.87, -1.3, 32.27], [-10.79, -4.94, 32.31], [-6.31, 2.7, 31.46], [-1.91, -0.01, 31.41], [-8.36, 4.68, 31.26], [-3.53, 2.28, 31.27], [-6.0, 0.46, 30.25], [-5.89, 6.52, 30.2], [-4.39, -1.79, 30.13], [-3.84, 4.51, 30.09], [-1.95, -1.34, 29.26], [-4.93, 2.4, 29.31], [-3.4, 0.58, 29.25], [-6.53, 4.14, 29.28], [-12.17, -4.46, 28.3], [-9.1, 3.67, 28.52], [-0.9, 0.68, 28.24], [-7.13, 1.78, 28.31], [-4.6, 3.82, 27.49], [-3.56, -1.29, 27.5], [-6.38, 5.75, 27.24], [-5.01, 1.08, 27.12], [-7.35, 0.52, 26.36], [-9.35, -6.72, 26.28], [-13.83, -1.25, 25.74], [-11.05, -4.9, 25.34], [-6.48, 2.51, 25.24], [-1.19, -0.66, 24.95], [-8.27, 4.56, 26.06], [-3.88, 2.75, 25.48]], "relaxed_positions_A": [[-7.86, 4.17, 7.04], [-4.23, -3.01, 7.1], [-1.4, -0.11, 7.17], [-9.2, 2.59, 7.42], [-2.95, -1.35, 7.54], [-9.33, 0.49, 7.38], [-5.56, 2.27, 8.54], [-6.53, 4.09, 8.67], [-5.7, 0.22, 8.82], [-8.2, 2.71, 9.07], [-4.43, -1.46, 9.13], [-7.94, 5.72, 9.25], [-6.9, 0.65, 10.6], [-9.55, 0.74, 10.68], [-6.54, 3.64, 10.77], [-3.04, -1.03, 10.91], [-8.27, 2.4, 11.11], [-9.2, 4.22, 11.35], [-4.79, -1.31, 12.08], [-5.68, 0.51, 12.39], [-4.79, -3.32, 12.58], [-2.13, -0.69, 12.69], [-9.71, 2.19, 12.8], [-7.05, 2.24, 12.85], [-6.91, 4.42, 14.24], [-9.57, 4.47, 14.3], [-5.68, 0.07, 14.41], [-8.34, 2.69, 14.51], [-2.13, -1.13, 14.7], [-8.34, 0.69, 15.01], [-10.11, 2.43, 15.72], [-4.85, -3.02, 16.03], [-10.11, 0.43, 16.22], [-7.45, 3.06, 16.33], [-3.56, -1.35, 16.44], [-7.05, 5.98, 16.49], [-6.08, 0.88, 17.88], [-8.74, 0.94, 17.94], [-4.85, -3.47, 18.04], [-2.19, -0.84, 18.15], [-7.45, 2.61, 18.34], [-8.34, 4.44, 18.65], [-3.95, -1.1, 19.38], [-10.17, 0.72, 19.68], [-10.12, 4.18, 19.89], [-1.29, -0.5, 19.93], [-8.89, 2.39, 20.1], [-6.23, 2.43, 20.13], [-6.08, 4.59, 21.49], [-8.72, 4.67, 21.69], [-10.16, 0.25, 21.7], [-7.52, 2.89, 21.79], [-1.32, -0.92, 21.93], [-7.54, 0.84, 22.32], [-9.32, 2.59, 23.08], [-3.95, -2.85, 23.63], [-9.21, 0.6, 23.48], [-6.56, 3.15, 23.57], [-2.63, -0.9, 23.83], [-6.25, 6.11, 23.63], [-12.34, -3.11, 7.04], [-5.06, 4.27, 7.1], [-12.04, -0.11, 7.17], [-3.88, 2.59, 7.42], [-13.59, -1.35, 7.54], [-4.01, 0.49, 7.38], [-10.05, -5.01, 8.54], [-11.02, -3.19, 8.67], [-0.38, 0.22, 8.82], [-2.88, 2.71, 9.07], [-5.26, 5.82, 9.13], [-12.43, -1.56, 9.25], [-1.58, 0.65, 10.6], [-4.23, 0.74, 10.68], [-11.03, -3.64, 10.77], [-13.68, -1.03, 10.91], [-2.95, 2.4, 11.11], [-3.88, 4.22, 11.35], [-5.62, 5.97, 12.08], [-10.16, -6.77, 12.39], [-5.62, 3.96, 12.58], [-12.77, -0.69, 12.69], [-4.39, 2.19, 12.8], [-11.54, -5.04, 12.85], [-11.4, -2.86, 14.24], [-4.25, 4.47, 14.3], [-0.36, 0.07, 14.41], [-3.02, 2.69, 14.51], [-12.77, -1.13, 14.7], [-3.02, 0.69, 15.01], [-4.79, 2.43, 15.72], [-5.68, 4.26, 16.03], [-4.79, 0.43, 16.22], [-11.94, -4.22, 16.33], [-14.2, -1.35, 16.44], [-11.54, -1.3, 16.49], [-0.76, 0.88, 17.88], [-3.42, 0.94, 17.94], [-5.68, 3.81, 18.04], [-12.82, -0.84, 18.15], [-11.94, -4.67, 18.34], [-12.82, -2.84, 18.65], [-14.6, -1.11, 19.35], [-4.86, 0.72, 19.66], [-4.78, 4.16, 19.85], [-11.96, -0.45, 19.98], [-3.55, 2.38, 20.02], [-10.69, -4.81, 20.11], [-10.56, -2.64, 21.57], [-13.18, -2.6, 21.5], [-4.9, 0.29, 21.69], [-11.97, -4.37, 21.75], [-11.97, -0.87, 22.02], [-2.24, 0.9, 22.19], [-3.98, 2.64, 22.7], [-4.82, 4.41, 23.21], [-3.94, 0.69, 23.43], [-11.02, -4.16, 23.65], [-13.48, -1.17, 23.51], [-10.74, -0.94, 23.88], [-7.03, -3.11, 7.04], [-9.54, -3.01, 7.1], [-6.72, -0.11, 7.17], [-8.37, -4.69, 7.42], [-8.27, -1.35, 7.54], [-14.65, 0.49, 7.38], [-10.88, 2.27, 8.54], [-5.7, -3.19, 8.67], [-11.02, 0.22, 8.82], [-7.37, -4.57, 9.07], [-9.75, -1.46, 9.13], [-7.11, -1.56, 9.25], [-12.22, 0.65, 10.6], [-14.87, 0.74, 10.68], [-5.71, -3.64, 10.77], [-8.36, -1.03, 10.91], [-7.43, -4.88, 11.11], [-8.37, -3.06, 11.35], [-10.11, -1.31, 12.08], [-11.0, 0.51, 12.39], [-10.11, -3.32, 12.58], [-7.45, -0.69, 12.69], [-8.88, -5.09, 12.8], [-12.37, 2.24, 12.85], [-6.08, -2.86, 14.24], [-8.74, -2.81, 14.3], [-10.99, 0.07, 14.41], [-7.51, -4.58, 14.51], [-7.45, -1.13, 14.7], [-13.65, 0.69, 15.01], [-9.28, -4.85, 15.72], [-10.16, -3.02, 16.03], [-9.28, -6.85, 16.22], [-6.62, -4.22, 16.33], [-8.88, -1.35, 16.44], [-6.22, -1.3, 16.49], [-11.4, 0.88, 17.88], [-14.06, 0.94, 17.94], [-10.16, -3.47, 18.04], [-7.51, -0.84, 18.15], [-6.62, -4.67, 18.34], [-7.5, -2.84, 18.65], [-9.3, -1.11, 19.34], [-9.32, -6.56, 19.65], [-9.26, -3.1, 19.84], [-6.63, -0.5, 19.99], [-8.04, -4.88, 20.07], [-11.53, 2.46, 20.13], [-5.23, -2.62, 21.52], [-7.92, -2.6, 21.55], [-9.39, -6.95, 21.65], [-6.66, -4.35, 21.79], [-6.54, -0.99, 22.03], [-12.81, 0.95, 22.31], [-8.44, -4.63, 23.02], [-9.38, -2.92, 23.23], [-14.6, 0.55, 23.49], [-5.89, -3.76, 23.61], [-8.12, -1.28, 23.7], [-5.25, -0.98, 23.89], [-10.79, -3.1, 36.2], [-11.22, 3.0, 36.33], [-9.35, -5.41, 36.19], [-9.27, 1.14, 35.78], [-7.02, -5.02, 35.27], [-9.95, -1.21, 35.29], [-8.34, -3.06, 35.54], [-11.78, 0.4, 35.71], [-7.53, -0.71, 34.69], [-14.25, 0.15, 34.63], [-5.94, -3.12, 34.36], [-12.08, -1.8, 34.4], [-9.69, -0.01, 33.35], [-8.36, -4.88, 33.36], [-11.73, 1.86, 33.27], [-9.89, -2.63, 33.29], [-12.37, -3.06, 32.42], [-4.56, -3.19, 32.41], [-9.1, 2.34, 32.44], [-6.02, -1.3, 32.47], [-11.35, -0.94, 31.63], [-6.95, -3.65, 31.57], [-13.39, 1.04, 31.42], [-8.57, -1.36, 31.44], [-10.98, -3.18, 30.39], [-10.95, 2.89, 30.4], [-9.42, -5.43, 30.28], [-8.84, 0.86, 30.2], [-6.98, -5.0, 29.44], [-9.87, -1.25, 29.38], [-8.41, -3.1, 29.32], [-11.52, 0.49, 29.44], [-7.37, -0.86, 28.46], [-14.15, 0.11, 28.64], [-5.85, -3.03, 28.43], [-12.05, -1.88, 28.49], [-9.57, -0.26, 27.2], [-8.5, -4.94, 27.51], [-11.69, 2.0, 27.31], [-10.05, -2.82, 27.05], [-12.43, -3.01, 26.57], [-4.39, -3.24, 26.58], [-9.11, 2.1, 26.37], [-5.58, -1.19, 25.77], [-11.47, -1.01, 25.57], [-6.39, -3.74, 25.32], [-13.39, 1.18, 25.77], [-8.0, -1.56, 25.52], [-5.88, 0.54, 36.2], [-6.31, 6.64, 36.33], [-4.45, -1.77, 36.19], [-4.36, 4.78, 35.78], [-2.12, -1.38, 35.27], [-5.04, 2.43, 35.29], [-3.43, 0.58, 35.54], [-6.88, 4.04, 35.71], [-2.63, 2.93, 34.69], [-9.35, 3.79, 34.63], [-1.04, 0.52, 34.36], [-7.18, 1.84, 34.4], [-4.79, 3.63, 33.35], [-3.45, -1.24, 33.36], [-6.83, 5.5, 33.27], [-4.99, 1.01, 33.29], [-7.47, 0.58, 32.42], [-9.46, -6.83, 32.41], [-14.0, -1.3, 32.44], [-10.93, -4.94, 32.47], [-6.44, 2.7, 31.63], [-2.04, -0.01, 31.57], [-8.49, 4.68, 31.42], [-3.66, 2.28, 31.44], [-6.08, 0.46, 30.41], [-6.04, 6.53, 30.37], [-4.51, -1.79, 30.28], [-3.91, 4.51, 30.24], [-2.08, -1.37, 29.42], [-5.0, 2.38, 29.44], [-3.48, 0.55, 29.35], [-6.6, 4.13, 29.43], [-12.26, -4.48, 28.44], [-9.19, 3.65, 28.66], [-0.98, 0.67, 28.38], [-7.15, 1.71, 28.41], [-4.7, 3.73, 27.58], [-3.47, -1.37, 27.5], [-6.75, 5.69, 27.34], [-5.06, 1.04, 27.16], [-7.4, 0.45, 26.44], [-9.43, -6.78, 26.46], [-14.03, -1.3, 26.32], [-11.16, -4.84, 25.41], [-6.61, 2.44, 25.23], [-1.17, -0.65, 25.0], [-8.39, 4.41, 25.85], [-3.98, 2.7, 25.53]], "largest_force_eV_per_A": 0.041}, "notes_on_the_results": {"warnings": ["The joined cell has rearranged, moving an atom of Al in FeAl₃Si₂ by 1.3 Å, and another search could end elsewhere."]}, "run_times": ["structure search with the learned potential PET-MAD and D3 (276 atoms): 463 s on 16 vCPUs (AMD EPYC).", "r²SCAN+rVV10 potentials and edges of a bulk crystal in our DFT code (12 atoms): 6 s on 16 vCPUs (AMD EPYC).", "HSE06 band edges of a bulk crystal in our DFT code (12 atoms): 7 s on 16 vCPUs (AMD EPYC).", "r²SCAN+rVV10 relaxation of a slab in our DFT code, 3 runs (96 to 276 atoms): 151 to 3,519 s each on 16 vCPUs (Intel Xeon).", "r²SCAN+rVV10 single point of a slab in our DFT code (276 atoms): 895 s on 60 vCPUs (Intel Xeon).", "r²SCAN+rVV10 single point of a slab in our DFT code, 2 runs (96 to 180 atoms): 120 to 283 s each on 16 vCPUs (Intel Xeon)."]}